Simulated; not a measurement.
{"series": "Reactions of GaHF2 in the gas: exchange at Ga–F", "what_changes": "the other molecule", "about": "These values are gathered from the members' own records, and the series may have further members that aren't given here. A pair of members is compared in the methods that have both. The methods disagree on it if two put it in opposite orders, each by more than any stated margin, and it's otherwise too close to tell if one is within that margin. Signs are counted likewise. A percentage is null where the mean size is within the margin. Agreement between methods doesn't show that they're right.", "quantities": [{"quantity": "the reaction's enthalpy at 298 K, in kJ/mol", "methods_and_checks": ["Single points in def2-TZVPD in PySCF, on ωB97X-D3(BJ) structures (or in a few cases ωB97X-V's) that the learned potential OrbMol-v2 proposed, with harmonic thermal terms. Each is one reaction of free molecules in the gas, which was listed by rule, and the pair may react faster in another way. Against measurements on small molecules, ωB97M-V missed three of our five marks. Its reaction enthalpies are off by 7 kJ/mol on average (8%) in 27 cases with no transition metal, which passed, and by 20 (24%) in 14 with one, which missed. Its 16 rates of abstraction are off threefold on average, which passed. Its 12 other rates are off twentyfold, and their changes between like cases by 106%, which missed. The worst are its only two of transition metals: Ti(NMe2)4 with NH3 is ten million times too slow, for no known reason, and Fe(CO)4 with H2, which changes spin, 20,000 times too fast. Its 20 activation energies are off by 7 kJ/mol (42%), which missed. In that order CCSD(T), which lacks that Ti case, is off by 6%, 16%, elevenfold, eightfold and 21%. Four more cases have no calculated rate. Nearly all the rates are of silanes and germanes, and none is of Mo, W, Ru, Rh or Ir, nor of an exchange between centres, a silylation, an addition to an oxo or a transfer of O."], "members": [{"member": "GaHF2 + AlH3 → GaH2F + AlH2F", "note": "Its own record has doubts.", "ωB97M-V": -101.2, "PW6B95-D3(BJ)": -99.9, "PBE0-D3(BJ)": -98.2, "r²SCAN-D4": -99.7}, {"member": "GaHF2 + BH3 → GaH2F + BH2F", "ωB97M-V": -63.1, "PW6B95-D3(BJ)": -65.3, "PBE0-D3(BJ)": -64.5, "r²SCAN-D4": -60.8}, {"member": "GaHF2 + H2 → GaH2F + HF", "ωB97M-V": 75.4, "PW6B95-D3(BJ)": 78.1, "PBE0-D3(BJ)": 70.9, "r²SCAN-D4": 85.3}, {"member": "GaHF2 + SiH4 → GaH2F + SiH3F", "ωB97M-V": -37.3, "PW6B95-D3(BJ)": -34.9, "PBE0-D3(BJ)": -32.8, "r²SCAN-D4": -32.5}], "agreement": {"margin": 4.0, "all methods": {"on_each_member's_sign": {"agree": 4, "disagree": 0}, "on_each_pair's_order": {"agree": 6, "disagree": 0}}, "PW6B95-D3(BJ) against ωB97M-V": {"on_each_member's_sign": {"agree": 4, "disagree": 0}, "on_each_pair's_order": {"agree": 6, "disagree": 0}, "mean_difference": 1.05, "mean_absolute_difference_as_percent_of_the_mean_size": 3.1, "mean_absolute_difference_in_changes_between_members_as_percent_of_their_mean_size": 2.8}, "PBE0-D3(BJ) against ωB97M-V": {"on_each_member's_sign": {"agree": 4, "disagree": 0}, "on_each_pair's_order": {"agree": 6, "disagree": 0}, "mean_difference": 0.4, "mean_absolute_difference_as_percent_of_the_mean_size": 4.8, "mean_absolute_difference_in_changes_between_members_as_percent_of_their_mean_size": 5.7}, "r²SCAN-D4 against ωB97M-V": {"on_each_member's_sign": {"agree": 4, "disagree": 0}, "on_each_pair's_order": {"agree": 6, "disagree": 0}, "mean_difference": 4.62, "mean_absolute_difference_as_percent_of_the_mean_size": 6.7, "mean_absolute_difference_in_changes_between_members_as_percent_of_their_mean_size": 5.0}}}, {"quantity": "the enthalpy of the fastest path's highest saddle over the free reactants at 298 K, in kJ/mol", "methods_and_checks": ["Single points in def2-TZVPD in PySCF, on ωB97X-D3(BJ) structures (or in a few cases ωB97X-V's) that the learned potential OrbMol-v2 proposed, with harmonic thermal terms. Each is one reaction of free molecules in the gas, which was listed by rule, and the pair may react faster in another way. Against measurements on small molecules, ωB97M-V missed three of our five marks. Its reaction enthalpies are off by 7 kJ/mol on average (8%) in 27 cases with no transition metal, which passed, and by 20 (24%) in 14 with one, which missed. Its 16 rates of abstraction are off threefold on average, which passed. Its 12 other rates are off twentyfold, and their changes between like cases by 106%, which missed. The worst are its only two of transition metals: Ti(NMe2)4 with NH3 is ten million times too slow, for no known reason, and Fe(CO)4 with H2, which changes spin, 20,000 times too fast. Its 20 activation energies are off by 7 kJ/mol (42%), which missed. In that order CCSD(T), which lacks that Ti case, is off by 6%, 16%, elevenfold, eightfold and 21%. Four more cases have no calculated rate. Nearly all the rates are of silanes and germanes, and none is of Mo, W, Ru, Rh or Ir, nor of an exchange between centres, a silylation, an addition to an oxo or a transfer of O."], "members": [{"member": "GaHF2 + H2 → GaH2F + HF", "ωB97M-V": 102.2, "PW6B95-D3(BJ)": 103.9, "PBE0-D3(BJ)": 91.1, "r²SCAN-D4": 90.2}, {"member": "GaHF2 + SiH4 → GaH2F + SiH3F", "ωB97M-V": 20.1, "PW6B95-D3(BJ)": 16.8, "PBE0-D3(BJ)": 16.5, "r²SCAN-D4": 11.6}], "agreement": {"margin": 4.0, "all methods": {"on_each_member's_sign": {"agree": 2, "disagree": 0}, "on_each_pair's_order": {"agree": 1, "disagree": 0}}, "PW6B95-D3(BJ) against ωB97M-V": {"on_each_member's_sign": {"agree": 2, "disagree": 0}, "on_each_pair's_order": {"agree": 1, "disagree": 0}, "mean_difference": -0.8, "mean_absolute_difference_as_percent_of_the_mean_size": 4.1, "mean_absolute_difference_in_changes_between_members_as_percent_of_their_mean_size": 6.1}, "PBE0-D3(BJ) against ωB97M-V": {"on_each_member's_sign": {"agree": 2, "disagree": 0}, "on_each_pair's_order": {"agree": 1, "disagree": 0}, "mean_difference": -7.35, "mean_absolute_difference_as_percent_of_the_mean_size": 12.0, "mean_absolute_difference_in_changes_between_members_as_percent_of_their_mean_size": 9.1}, "r²SCAN-D4 against ωB97M-V": {"on_each_member's_sign": {"agree": 2, "disagree": 0}, "on_each_pair's_order": {"agree": 1, "disagree": 0}, "mean_difference": -10.2, "mean_absolute_difference_as_percent_of_the_mean_size": 16.8, "mean_absolute_difference_in_changes_between_members_as_percent_of_their_mean_size": 4.3}}}]}